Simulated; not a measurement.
{"subject": "Segregation of Zn to the Σ11 (113)[1-10] symmetric tilt boundary of Al (fcc)", "series": ["Guests at the Σ11 (113)[1-10] symmetric tilt boundary of Al (fcc), in which the guest changes", "Zn at the grain boundaries of Al (fcc), in which the boundary changes", "Zn at the Σ11 (113)[1-10] symmetric tilt boundary of fcc metals, in which the host changes"], "method": "Plane-wave PAW r²SCAN, at a cutoff of 360 eV, with no spin–orbit coupling, zero-point energy or entropy. The periodic cell has 154 sites and one guest for every 0.93 nm² of the boundary, 9.4 Å from its images. Its size is fixed, and its second boundary, whose atoms are held, is 13.4 Å away. The learned potential PET-MAD proposed forms at the boundary from 19 starts. r²SCAN relaxed 6 of those forms, mostly the likeliest to be lowest. The perfect crystal, in a cell of 256 sites, was searched likewise. The starts had the guest both on sites and in holes, and an atom that it replaces goes to the perfect crystal. A guest beside a vacancy wasn't tried, and a large one may lie lower there. Relaxations ran to 0.015 eV/Å, looser than the program's default, on 4 k-points with a Gaussian smearing of 0.25 eV. Each energy is a single point on 24 k-points, at a smearing of 0.15 eV, with a search for lower electronic states, extrapolated to no smearing. In those the program solves a few k-points and interpolates to the rest, which isn't its default, and the search's trials take a coarser mesh. The other cells' meshes are about as dense. The other methods are such single points on r²SCAN's lowest structures, scaled to their own volume of Al: PBEsol (300 eV, lengths × 1.0048) and RPBE (300 eV, lengths × 1.0177). Neighbours are an element's atoms up to 1.25 times as far as its nearest. A Bader charge is left out where the program warned that the basins are ill-defined. A segregation energy is a form's energy less that of the guest's lowest form in the perfect crystal, so a negative one means that the boundary binds it. Whether the guest would dissolve or precipitate isn't tested.", "known_errors": "In our tests on 14 cases in metals, twice the area moved the lowest segregation energy by 0.04 eV on average (6% of the mean size, and at most 0.20 eV), and the change in the work of separation by 0.05 eV on average (5% of the mean size, and at most 0.39 eV). Harder searches on other potentials found a form over 0.05 eV lower, in the bulk or at the boundary, in none of 40 random cases, and on the faces in 1 of 40.", "lab_check": "This sort missed its lab check, of segregation energies in metals. Differences between guests' enthalpies in one metal were off by 0.43 eV, or 139% of their measured size. The median of three of our higher-energy boundaries stood for a polycrystal. Ours is the lowest site's energy at 0 K, while a measurement is made hot, and averages over many sites.", "clean_boundary": {"method": "r²SCAN", "crystal": "fcc", "sigma": 11, "disorientation_deg": 50.48, "energy_J_m2": 0.238, "excess_volume_A": 0.19, "work_of_separation_J_m2": 1.95, "roomiest_hole_radius_A": 2.15, "roomiest_hole_radius_in_the_bulk_A": 2.0, "repeat_in_coincidence_cells": 1, "found_by": "A search of 2,033 trials on interatomic potentials, ranked by the learned PET-MAD, varied the grains' slide, the boundary's number of atoms and its repeat, at the crystal's composition. r²SCAN relaxed the lowest candidates, and this is the lowest of those that ended soundly, or the simplest that ties with it."}, "in_the_perfect_crystal": [{"form": "in place of Al", "r²SCAN": {"site_without_the_guest": {"neighbours": "12 Al at a mean 2.82 Å", "Voronoi_volume_A3": 15.9}, "guest_to_neighbours_A": {"Al": [2.81, 2.82, 2.82, 2.82, 2.82, 2.82, 2.82, 2.82, 2.82, 2.82, 2.82, 2.82]}, "guest_Voronoi_volume_A3": 15.8, "largest_move_of_the_host_A": 0.01}}], "at_the_boundary": [{"form": "in place of Al, 1.3 Å from the plane", "such_places_per_nm2": 15.12, "r²SCAN": {"site_without_the_guest": {"neighbours": "11 Al at a mean 2.82 Å", "Voronoi_volume_A3": 16.5}, "guest_to_neighbours_A": {"Al": [2.63, 2.77, 2.77, 2.77, 2.77, 2.78, 2.81, 2.81, 2.87, 2.9, 2.92]}, "guest_Voronoi_volume_A3": 16.2, "largest_move_of_the_host_A": 0.07, "guest_Bader_charge_e": -0.68, "segregation_energy_eV": -0.07}}, {"form": "in place of Al, 2.5 Å from the plane", "such_places_per_nm2": 15.12, "r²SCAN": {"site_without_the_guest": {"neighbours": "12 Al at a mean 2.83 Å", "Voronoi_volume_A3": 16.1}, "guest_to_neighbours_A": {"Al": [2.77, 2.78, 2.78, 2.82, 2.82, 2.84, 2.84, 2.84, 2.84, 2.84, 2.86, 2.87]}, "guest_Voronoi_volume_A3": 15.9, "largest_move_of_the_host_A": 0.03, "guest_Bader_charge_e": -0.58, "segregation_energy_eV": 0.02}}, {"form": "in place of Al, 3.7 Å from the plane (the tightest site)", "such_places_per_nm2": 15.12, "r²SCAN": {"site_without_the_guest": {"neighbours": "12 Al at a mean 2.82 Å", "Voronoi_volume_A3": 15.9}, "guest_to_neighbours_A": {"Al": [2.79, 2.8, 2.8, 2.8, 2.81, 2.81, 2.81, 2.82, 2.82, 2.84, 2.84, 2.85]}, "guest_Voronoi_volume_A3": 15.8, "largest_move_of_the_host_A": 0.03, "guest_Bader_charge_e": -0.56, "segregation_energy_eV": 0.03}}, {"form": "in place of Al, on the plane (the roomiest site)", "such_places_per_nm2": 7.56, "r²SCAN": {"site_without_the_guest": {"neighbours": "12 Al at a mean 2.87 Å", "Voronoi_volume_A3": 17.0}, "guest_to_neighbours_A": {"Al": [2.81, 2.82, 2.85, 2.85, 2.86, 2.86, 2.86, 2.87, 2.89, 2.9, 2.91, 2.92]}, "guest_Voronoi_volume_A3": 16.8, "largest_move_of_the_host_A": 0.03, "guest_Bader_charge_e": -0.43, "segregation_energy_eV": 0.03}}, {"form": "interstitial, on the plane", "such_places_per_nm2": 7.56, "r²SCAN": {"nearest_site_of_the_clean_cell_A": 2.11, "guest_to_neighbours_A": {"Al": [2.42, 2.42, 2.42, 2.43, 2.43, 2.43, 2.71, 2.71]}, "guest_Voronoi_volume_A3": 12.7, "largest_move_of_the_host_A": 0.33, "guest_Bader_charge_e": -2.83, "segregation_energy_eV": 1.07}}, {"form": "on a site of Al, whose atom it has pushed into a hole, 1.3 Å from the plane", "such_places_per_nm2": 15.12, "r²SCAN": {"site_without_the_guest": {"neighbours": "11 Al at a mean 2.82 Å", "Voronoi_volume_A3": 16.5}, "guest_off_that_site_A": 0.55, "guest_to_neighbours_A": {"Al": [2.4, 2.53, 2.53, 2.55, 2.65, 2.79, 2.82, 2.92]}, "guest_Voronoi_volume_A3": 15.4, "largest_move_of_the_host_but_for_the_pushed_atom_A": 0.41, "segregation_energy_eV": 1.68}}], "lowest_form": {"segregation_energy_eV": {"r²SCAN": -0.07, "PBEsol": -0.06, "RPBE": -0.06}, "agreement": "The methods agree on the sign. In r²SCAN, PBEsol and RPBE the boundary binds the guest. They span 0.01 eV, or 14% of the largest."}, "cohesion": {"method": "The cell is parted at the weakest cut that was found for the clean boundary (others may be as weak) by 13 Å of vacuum, with a dipole correction, and relaxed. The change in the work of separation is the guest's energy on the faces less that in its lowest form at the boundary (Rice and Wang's measure), so a positive one strengthens it and a negative one embrittles it. This is ideal brittle parting, with no plasticity, and it matters only as far as the guest gathers there. r²SCAN relaxed 4 of the potential's forms on the faces.", "lab_check": "This sort passed its lab check, of the sign of a guest's effect on cohesion in metals. Most of those measurements are loose, and the size of the change is unchecked.", "with_the_guest_in_its_lowest_form_on_or_just_under_either_face": {"form": "in place of Al, in the outermost plane of a face", "r²SCAN": {"site_without_the_guest": {"neighbours": "7 Al at a mean 2.79 Å"}, "guest_to_neighbours_A": {"Al": [2.7, 2.71, 2.71, 2.73, 2.73, 2.8, 2.8]}, "largest_move_of_the_host_A": 0.08, "guest_Bader_charge_e": -0.6, "change_in_work_function_eV": 0.02, "segregation_energy_eV": -0.17}, "change_in_work_of_separation_eV_per_guest": {"r²SCAN": -0.1, "PBEsol": -0.09, "RPBE": -0.16}, "at_this_coverage": {"r²SCAN": {"J_m2": -0.02, "percent_of_the_clean_work": -0.9}}, "agreement": "The methods agree on the sign. In r²SCAN, PBEsol and RPBE it lowers the work of separation of the boundary. They span 0.07 eV, or 44% of the largest."}, "with_the_guest_left_where_that_cut_finds_it": "the same form"}, "structure": {"about": "The lowest form at the boundary, relaxed in r²SCAN, in Å, from the guest outwards. The boundary is normal to z.", "cell": [[9.886, 4.684, 0.0], [0.0, 9.368, 0.0], [0.0, 0.0, 26.878]], "atoms": "Zn 0.00 0.00 0.00; Al 0.03 -0.01 2.63; Al -1.41 -0.43 -2.35; Al 1.41 -0.43 -2.35; Al 0.00 -2.55 -1.10; Al -1.40 2.12 -1.10; Al 1.41 2.12 -1.10; Al 2.81 -0.01 0.03; Al -2.81 -0.01 0.03; Al 0.02 2.53 1.35; Al -1.40 -2.15 1.35; Al 1.43 -2.16 1.35; Al -2.80 -0.01 2.69; Al 2.86 -0.01 2.69; Al 0.00 1.70 -3.54; Al -2.82 -2.56 -1.11; Al 2.83 -2.56 -1.10; Al -2.81 2.53 1.36; Al 2.84 2.53 1.36; Al -1.39 2.13 3.81; Al 0.02 -2.55 3.81; Al 1.43 2.13 3.81; Al -1.41 -2.98 -3.53; Al -2.82 1.70 -3.53; Al 1.41 -2.98 -3.53; Al 2.83 1.70 -3.53; Al 0.00 -0.85 -4.76; Al 0.00 4.25 -2.35; Al -4.23 -0.43 -2.35; Al -4.23 2.13 -1.10; Al 4.24 -0.43 -2.35; Al 4.24 2.12 -1.10; Al 1.41 4.68 0.02; Al -1.41 -4.69 0.02; Al -4.22 -2.15 1.36; Al 4.25 -2.15 1.36; Al -1.39 -0.43 5.06; Al 1.43 -0.43 5.06; Al -2.80 -2.55 3.82; Al 2.85 -2.56 3.82; Al -1.38 -4.69 2.69; Al 1.44 4.68 2.69; Al -2.82 -0.85 -4.76; Al 2.83 -0.85 -4.76; Al 2.83 4.25 -2.35; Al -4.22 2.13 3.82; Al 4.26 2.13 3.82; Al -1.41 1.28 -5.95; Al 1.42 1.28 -5.95; Al -4.23 -2.98 -3.54; Al -1.41 3.83 -4.76; Al 1.41 3.83 -4.76; Al -2.82 -5.12 -2.35; Al 4.24 4.67 0.03; Al -4.24 -4.69 0.03; Al 0.02 1.70 6.25; Al -4.21 -0.43 5.07; Al 0.02 4.25 5.07; Al 4.26 -0.43 5.07; Al -4.21 -4.69 2.69; Al 0.00 -3.40 -5.95; Al 4.26 4.68 2.69; Al -2.81 1.70 6.25; Al -1.39 -2.98 6.25; Al 1.43 -2.98 6.25; Al 2.84 1.70 6.25; Al 2.85 4.25 5.07; Al -2.82 -3.40 -5.95; Al -4.23 1.28 -5.95; Al 4.24 1.28 -5.95; Al -1.41 -1.27 -7.18; Al 1.42 -1.27 -7.18; Al 4.24 3.83 -4.76; Al 0.02 -0.85 7.48; Al -2.80 -5.12 5.07; Al 0.00 3.41 -7.18; Al -2.81 -0.85 7.48; Al 2.84 -0.85 7.48; Al -4.22 -2.98 6.25; Al 0.00 0.86 -8.36; Al -4.23 -1.27 -7.18; Al 4.24 -1.27 -7.18; Al 2.83 3.41 -7.18; Al -4.24 -5.53 -4.76; Al 4.24 6.39 -3.54; Al -1.40 3.83 7.48; Al 1.43 3.83 7.48; Al -2.82 0.86 -8.36; Al 2.83 0.86 -8.36; Al -1.40 1.28 8.67; Al 1.42 1.28 8.67; Al 2.83 5.97 -5.95; Al -1.41 -3.82 -8.36; Al 1.41 -3.82 -8.36; Al 0.01 -3.40 8.67; Al 4.25 3.83 7.48; Al -2.81 -3.40 8.67; Al -4.22 1.28 8.67; Al 4.25 1.28 8.67; Al -2.82 -5.95 -7.18; Al 0.00 -1.70 -9.61; Al 4.25 6.39 6.25; Al -1.40 -1.27 9.90; Al 1.42 -1.27 9.90; Al -4.23 -3.82 -8.36; Al -2.82 -1.70 -9.61; Al 2.83 -1.70 -9.61; Al -1.41 2.99 -9.61; Al 1.42 2.99 -9.61; Al -4.22 -5.54 7.48; Al 0.01 3.41 9.90; Al -4.23 -1.28 9.90; Al -1.41 0.44 -10.74; Al 4.25 -1.28 9.90; Al 2.84 3.41 9.90; Al 1.42 0.44 -10.74; Al 4.24 5.55 -8.36; Al 2.84 5.96 8.67; Al 4.24 2.99 -9.61; Al 0.01 0.86 11.08; Al -2.82 0.86 11.08; Al 2.83 0.86 11.08; Al 0.00 -4.25 -10.74; Al -4.23 0.44 -10.74; Al 4.24 0.44 -10.74; Al -1.41 -3.82 11.08; Al 1.42 -3.82 11.08; Al -2.81 -5.96 9.90; Al -2.82 -4.25 -10.74; Al 2.83 5.12 -10.74; Al -4.23 -6.38 -9.61; Al -1.41 -2.10 -12.08; Al 1.42 -2.10 -12.08; Al 0.00 2.58 -12.08; Al 0.01 -1.70 12.33; Al -4.23 -3.82 11.08; Al -2.82 2.58 -12.08; Al 2.83 2.58 -12.08; Al -2.82 -1.70 12.33; Al -1.41 2.98 12.33; Al 1.42 2.98 12.33; Al 2.83 -1.70 12.33; Al -4.23 -2.10 -12.08; Al 4.24 -2.10 -12.08; Al 4.24 5.54 11.08; Al 4.24 2.98 12.33; Al -1.41 0.44 -13.41; Al 1.42 0.44 -13.41; Al 0.00 -4.25 -13.41; Al -4.23 0.44 -13.41; Al 4.24 0.44 -13.41; Al -2.82 -4.25 -13.41; Al -4.23 -6.38 12.33; Al 2.83 5.12 -13.41"}, "run_times": ["relaxations with the learned potential PET-MAD, which propose the guest's sites, 3 runs (154 to 256 atoms): 103 to 263 s each on 16 vCPUs (AMD EPYC, Intel Xeon).", "r²SCAN relaxation, 18 runs (154 to 257 atoms): 32 to 523 s each on 8 vCPUs (AMD EPYC, AMD EPYC 9755, Intel Xeon).", "r²SCAN single point, with a search for lower electronic states, in the DFT code (256 atoms): 18 s on one H200.", "r²SCAN single point, with a search for lower electronic states, in the DFT code, 2 runs (154 to 256 atoms): 18 to 31 s each on one H100.", "PBEsol stresses of the perfect crystal, for its lattice, in the DFT code (1 atoms): 4 s on 16 vCPUs (AMD EPYC).", "PBEsol single point, with a search for lower electronic states, in the DFT code (256 atoms): 18 s on one H100.", "PBEsol single point, with a search for lower electronic states, in the DFT code (256 atoms): 17 s on one H200.", "RPBE stresses of the perfect crystal, for its lattice, in the DFT code (1 atoms): 4 s on 16 vCPUs (AMD EPYC).", "RPBE single point, with a search for lower electronic states, in the DFT code (256 atoms): 17 s on one H100.", "RPBE single point, with a search for lower electronic states, in the DFT code (256 atoms): 19 s on one H200.", "r²SCAN single point, with a search for lower electronic states, in the DFT code, 9 runs (154 to 155 atoms): 140 to 516 s each on 16 vCPUs (AMD EPYC, Intel Xeon).", "PBEsol single point, with a search for lower electronic states, in the DFT code, 4 runs (154 atoms): 84 to 186 s each on 16 vCPUs (AMD EPYC, Intel Xeon).", "RPBE single point, with a search for lower electronic states, in the DFT code, 4 runs (154 atoms): 75 to 227 s each on 16 vCPUs (AMD EPYC, Intel Xeon)."]}